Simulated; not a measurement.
{"material": "Pnma Cd₂GeAs₄(100) on F-43m GaP(111)B", "family": "junctions of semiconductors and insulators", "design": {"substrate": "GaP", "film": "Cd2GeAs4", "fit": 1}, "method": "One abrupt interface between two stoichiometric slabs in vacuum, at 0 K, with the film strained to the substrate. Indices are on the axes of each space group's standard setting. Each crystal was relaxed beforehand in r²SCAN+rVV10 in VASP. The learned potential PET-MAD ranked its faces and endings, and with D3 chose the arrangement, and but for magnetic metals and some other magnets set the film's thinning and inner displacements and each slab's far face, which DFT holds as they are. r²SCAN+rVV10 in our DFT code (PAW, 480 eV, dipole correction) relaxed up to 6 Å on each side of the interface, and the same atoms of each slab alone, for up to three pairs of endings. The values are those of the pair with the highest work of separation less the cost of its two cuts, which is the potential's less what the bare slabs gain in DFT. Band edges are those of the unstrained bulk crystals in HSE06, plus any spin–orbit shift, lined up by the atoms' potentials in each slab's middle, and followed to the interface along any field there. The spin–orbit shifts of GaP and Cd₂GeAs₄ are from r²SCAN in VASP.", "check_against_measurements": {"summary": "The valence offsets were compared with published measurements on 103 pairs, whatever face was measured, and the conduction offsets on 40, many of them derived from measured gaps. They were 0.91 and 0.93 eV off (root mean square). Half of the valence offsets were within 0.38 eV, but 19 missed by over 1 eV, and the worst by 3.9 eV. Sorted afterwards, those with a face that is said to be made neutral by a partly filled plane, or with a warning of a field, did no better than predicting no change, and those with a gap of over 6 eV were about 1.2 eV off. The work and the dipole are unchecked. About a fifth of the library was added after this comparison: most of its magnets, ordered alloys and semimetals, every crystal of over 24 atoms, and those with Pr, Nd or a noble gas.", "properties": {"valence offset": {"bar": "missed, with a mean error in a change of 0.92 eV, against a bar of 0.35 and 1.76 for predicting no change", "least_change_taken_as_resolved": "0.95 eV"}, "conduction offset": {"bar": "missed, with a mean error in a change of 0.70 eV, against a bar of 0.35 and 1.42 for predicting no change", "least_change_taken_as_resolved": "0.95 eV"}}}, "known_limit": "Our DFT code often warns that a k-mesh, which is shifted off Γ, lacks the crystal's symmetry. For 107 bulk crystals with that warning, the HSE06 gaps were within 0.1 eV of VASP's. Its effect on the slabs is untested.", "warnings": ["Only those faces of Cd₂GeAs₄ that have small cells were tried, so it may have one of lower energy.", "Nothing tests how far the two crystals would react in time, or whether this interface could be grown. Other faces, endings or oxygen contents can give very different values."], "caution": "Some of these results are doubtful; see the notes after them.", "substrate": {"formula": "GaP", "space_group": "F-43m", "lattice_lengths_A": [5.434, 5.434, 5.434], "face": "(111)B", "cells_in_the_ending": 4, "outer_planes_before_relaxing": "Ga, P₄ at 2.4 Å", "on_the_relaxed_bare_face": "each element's outermost atom lies at a depth of 0.0 Å for Ga and 0.9 Å for P", "hse06_gap_eV": 2.21, "r2scan_rvv10_gap_without_spin_orbit_coupling_eV": 1.79, "spin_orbit_coupling_included": true, "bare_ionisation_energy_eV": 5.19, "bare_electron_affinity_eV": 2.98}, "film": {"formula": "Cd2GeAs4", "space_group": "Pnma", "lattice_lengths_A": [7.23, 7.416, 12.73], "face": "(100)", "cells_in_the_ending": 1, "outer_planes_before_relaxing": "Cd₂GeAs₂, As₂ at 0.5 Å, GeAs₂ at 1.2 Å, Cd₂As₂ at 1.5 Å", "on_the_relaxed_bare_face": "each element's outermost atom lies at a depth of 0.0 Å for As, 0.3 Å for Ge and 1.0 Å for Cd", "note": "The lattice lengths are the unstrained crystal's, and the bare levels the strained film's.", "hse06_gap_eV": 0.73, "r2scan_rvv10_gap_without_spin_orbit_coupling_eV": 0.57, "spin_orbit_coupling_included": true, "bare_ionisation_energy_eV": 5.05, "bare_electron_affinity_eV": 4.32}, "fit": "1 cell of Cd₂GeAs₄(100) on 8 of GaP(111)B, with [010] along [10-1], in 102.3 Å² and 226 atoms; the film is strained by +4.6% and +3.6% in the plane and −2.8% along its normal", "values": {"valence_offset_eV": 0.66, "conduction_offset_eV": -0.81, "work_of_separation_J_per_m2": 1.1, "shortest_distance_across_A": 2.34, "interface_dipole_eV": 0.53, "alignment": "straddling (type I), with the lower conduction edge in Cd₂GeAs₄ and the higher valence edge in Cd₂GeAs₄"}, "standard_errors": {}, "definitions": {"valence_offset_eV": "The film's valence edge less the substrate's.", "conduction_offset_eV": "The film's conduction edge less the substrate's.", "work_of_separation_J_per_m2": "The energy to part the interface into two relaxed slabs, with the film still strained.", "shortest_distance_across_A": "The shortest distance between an atom of the substrate and one of the film.", "interface_dipole_eV": "How far joining raises the film's levels against the substrate's, from where a common vacuum level puts them."}, "search": ["the learned potential PET-MAD, with D3's dispersion, relaxed 32 placings of 2 pairs of endings, and has a work of separation of 1.12 J/m² for this one", "GaP(111)B is made neutral by a partly filled outer plane, and ends, before relaxing and in 4 cells of its face, in Ga, P₄ at 2.4 Å", "Cd₂GeAs₄ ends, before relaxing and in one cell of its face, in Cd₂GeAs₂, As₂ at 0.5 Å, GeAs₂ at 1.2 Å, Cd₂As₂ at 1.5 Å"], "other_endings": ["in the same DFT with GaP ending in P₃, Ga₄ at 0.8 Å, which ranks 0.13 J/m² behind: valence offset +0.44 eV, conduction offset −1.04 eV, dipole −1.01 eV and work of separation 1.09 J/m², with a bare ionisation energy of 6.50 eV for GaP and As–P nearest across (its joined cell's furthest atom, of As, moved 1.88 Å; less sure, for a field in a slab, next to no gap in the joined cell, states deep in a bare slab's gap, a rearranged joined cell and the start of a reaction or of mixing)"], "bonding": "shortest distance across 2.34 Å (As–P, the film's atom first); contacts within 1.17 times their covalent radii and 0.7 Å of both atoms' shortest: As–P 2.9 per nm² at 2.34–2.38 Å, Ge–P 1.0 per nm² at 2.38 Å, As–Ga 3.9 per nm² at 2.51–2.54 Å, Cd–P 2.0 per nm² at 2.54 Å, Cd–Ga 3.9 per nm² at 2.70–2.73 Å", "structure": {"cell_A": [[7.685, 0.0, 0.0], [0.0, 13.312, 0.0], [0.0, 0.0, 60.48]], "symbols": "Ga Ga Ga P P P P Ga Ga Ga Ga P P P P Ga Ga Ga Ga P P P P Ga Ga Ga Ga P P P P Ga Ga Ga Ga P P P P Ga Ga Ga Ga P P P P Ga Ga Ga Ga P P P P Ga Ga Ga Ga P P P P Ga Ga Ga Ga P P P P Ga Ga Ga Ga P P P P Ga Ga Ga Ga P P P P Ga Ga Ga Ga P P P P Ga Ga Ga Ga P P P P Ga Ga Ga Ga P P P P Ga Ga Ga Ga P P P P Ga Ga Ga Ga P P P P Ga As As Cd Cd Ge As As As As Ge Cd Cd As As As As Cd Cd Ge As As As As Ge Cd Cd As As As As Cd Cd Ge As As As As Ge Cd Cd As As As As Cd Cd Ge As As As As Ge Cd Cd As As As As Cd Cd Ge As As As As Ge Cd Cd As As As As Cd Cd Ge As As As As Ge Cd Cd As As As As Cd Cd Ge As As As As Ge Cd Cd As As", "substrate_atoms": 128, "positions_from_the_learned_potential_A": [[0.14, 4.36, 6.56], [1.92, 1.27, 6.56], [3.71, 4.36, 6.56], [4.05, 2.1, 6.66], [1.92, 5.79, 6.67], [7.47, 2.1, 6.66], [5.77, 5.55, 6.73], [1.92, 5.56, 9.06], [3.85, 2.22, 9.06], [5.77, 5.55, 9.14], [7.68, 2.22, 9.06], [5.77, 3.32, 9.88], [7.68, 0.01, 9.88], [1.92, 3.33, 9.87], [3.85, 0.01, 9.88], [0.0, 0.0, 12.23], [5.76, 3.33, 12.23], [3.84, 0.0, 12.23], [1.92, 3.33, 12.23], [0.0, 4.44, 13.01], [1.92, 1.11, 13.01], [3.84, 4.44, 13.01], [5.76, 1.11, 13.01], [1.92, 1.11, 15.36], [7.69, 4.44, 15.36], [5.76, 1.11, 15.36], [3.84, 4.44, 15.36], [1.92, 5.55, 16.15], [3.84, 2.22, 16.15], [5.76, 5.55, 16.15], [0.0, 2.22, 16.15], [3.84, 2.22, 18.5], [1.92, 5.55, 18.5], [7.69, 2.22, 18.5], [5.76, 5.55, 18.5], [0.0, 0.0, 19.29], [5.76, 3.33, 19.29], [3.84, 0.0, 19.29], [1.92, 3.33, 19.29], [5.76, 3.33, 21.64], [0.0, 0.0, 21.64], [1.92, 3.33, 21.64], [3.84, 0.0, 21.64], [1.92, 1.11, 22.42], [7.69, 4.44, 22.42], [5.76, 1.11, 22.42], [3.84, 4.44, 22.42], [7.67, 4.42, 24.75], [1.92, 1.09, 24.79], [3.85, 4.42, 24.76], [5.76, 1.13, 24.75], [3.85, 2.22, 25.56], [1.92, 5.56, 25.41], [7.68, 2.22, 25.56], [5.76, 5.5, 25.6], [1.92, 5.52, 27.71], [3.83, 2.18, 27.92], [5.76, 5.47, 27.97], [0.01, 2.18, 27.91], [5.76, 3.22, 28.85], [7.67, 13.3, 28.68], [1.92, 3.36, 28.6], [3.85, 13.3, 28.68], [1.9, 4.12, 30.81], [3.98, 11.01, 6.56], [5.76, 7.93, 6.56], [7.55, 11.02, 6.56], [0.21, 8.75, 6.66], [5.76, 12.45, 6.67], [3.63, 8.75, 6.66], [1.92, 12.2, 6.73], [5.77, 12.21, 9.06], [0.01, 8.87, 9.06], [1.92, 12.2, 9.14], [3.84, 8.87, 9.06], [1.92, 9.98, 9.88], [3.84, 6.66, 9.88], [5.77, 9.99, 9.87], [0.01, 6.66, 9.88], [3.84, 6.66, 12.23], [1.92, 9.98, 12.23], [7.69, 6.66, 12.23], [5.76, 9.98, 12.23], [3.84, 11.09, 13.01], [5.76, 7.77, 13.01], [0.0, 11.09, 13.01], [1.92, 7.77, 13.01], [5.76, 7.77, 15.36], [3.84, 11.09, 15.36], [1.92, 7.77, 15.36], [7.69, 11.09, 15.36], [5.76, 12.2, 16.15], [7.69, 8.87, 16.15], [1.92, 12.2, 16.15], [3.84, 8.87, 16.15], [0.0, 8.87, 18.5], [5.76, 12.2, 18.5], [3.84, 8.87, 18.5], [1.92, 12.2, 18.5], [3.84, 6.66, 19.29], [1.92, 9.98, 19.29], [7.69, 6.66, 19.29], [5.76, 9.98, 19.29], [1.92, 9.98, 21.64], [3.84, 6.66, 21.64], [5.76, 9.98, 21.64], [0.0, 6.66, 21.64], [5.76, 7.77, 22.42], [3.84, 11.09, 22.42], [1.92, 7.77, 22.42], [7.69, 11.09, 22.42], [3.84, 11.08, 24.77], [5.76, 7.74, 24.8], [0.0, 11.09, 24.77], [1.92, 7.81, 24.77], [7.67, 8.88, 25.61], [5.76, 12.22, 25.46], [3.85, 8.87, 25.61], [1.92, 12.17, 25.59], [5.76, 12.28, 27.77], [7.63, 8.93, 27.98], [1.92, 12.23, 27.97], [3.89, 8.92, 27.98], [1.92, 9.93, 28.79], [3.8, 6.62, 28.61], [5.76, 10.15, 28.74], [0.03, 6.63, 28.59], [5.76, 11.21, 30.94], [1.91, 6.74, 53.73], [1.9, 0.81, 53.92], [0.33, 2.84, 53.02], [3.47, 2.83, 53.02], [5.75, 6.75, 53.66], [3.87, 10.14, 53.37], [7.63, 10.14, 53.37], [3.76, 5.52, 52.65], [0.05, 5.52, 52.64], [1.9, 8.92, 52.45], [0.11, 12.74, 52.42], [3.69, 12.75, 52.42], [5.75, 1.54, 52.37], [5.75, 8.99, 52.31], [1.91, 2.24, 50.24], [1.9, 8.29, 50.07], [0.14, 6.11, 50.06], [3.67, 6.11, 50.06], [5.75, 2.18, 50.04], [3.9, 12.19, 49.77], [7.6, 12.18, 49.77], [3.74, 3.46, 49.18], [0.07, 3.46, 49.18], [1.91, 0.11, 48.91], [7.52, 9.55, 48.87], [3.97, 9.55, 48.88], [5.75, 7.37, 48.87], [5.75, 0.11, 48.66], [1.9, 6.77, 46.77], [1.91, 0.72, 46.56], [0.13, 2.9, 46.56], [3.68, 2.9, 46.56], [5.75, 6.76, 46.52], [3.91, 10.11, 46.25], [7.59, 10.12, 46.25], [3.74, 5.52, 45.67], [0.07, 5.52, 45.66], [1.9, 8.87, 45.4], [7.53, 12.74, 45.36], [3.97, 12.74, 45.36], [5.75, 1.6, 45.36], [5.75, 8.87, 45.14], [1.91, 2.21, 43.26], [1.9, 8.26, 43.04], [0.13, 6.08, 43.04], [3.68, 6.08, 43.04], [5.75, 2.22, 43.01], [3.91, 12.17, 42.74], [7.58, 12.17, 42.74], [3.74, 3.46, 42.16], [0.07, 3.46, 42.15], [1.91, 0.11, 41.89], [7.52, 9.55, 41.84], [3.97, 9.55, 41.85], [5.75, 7.37, 41.85], [5.75, 0.11, 41.64], [1.9, 6.77, 39.74], [1.91, 0.72, 39.53], [0.13, 2.9, 39.53], [3.68, 2.9, 39.53], [5.75, 6.76, 39.49], [3.91, 10.11, 39.23], [7.59, 10.12, 39.22], [3.74, 5.52, 38.64], [0.07, 5.52, 38.64], [1.9, 8.87, 38.37], [7.53, 12.74, 38.33], [3.97, 12.74, 38.34], [5.75, 1.6, 38.34], [5.75, 8.87, 38.12], [1.91, 2.21, 36.24], [1.9, 8.26, 36.02], [0.13, 6.08, 36.01], [3.68, 6.08, 36.02], [5.75, 2.22, 35.98], [3.91, 12.17, 35.71], [7.58, 12.17, 35.71], [3.74, 3.46, 35.11], [0.07, 3.45, 35.11], [1.91, 0.07, 34.9], [7.54, 9.58, 34.9], [3.95, 9.58, 34.9], [5.74, 7.45, 35.06], [5.75, 0.12, 34.6], [1.92, 7.11, 31.95], [1.92, 0.24, 32.5], [0.42, 2.74, 32.59], [3.4, 2.75, 32.59], [5.77, 6.21, 32.94], [4.07, 9.86, 32.22], [7.44, 9.85, 32.22], [3.73, 5.92, 30.84], [0.09, 5.93, 30.83], [1.92, 9.39, 31.09], [7.23, 0.21, 31.17], [4.29, 0.22, 31.17], [5.75, 2.69, 31.17], [5.75, 8.16, 31.38]], "relaxed_positions_A": [[0.14, 4.36, 6.56], [1.92, 1.27, 6.56], [3.71, 4.36, 6.56], [4.05, 2.1, 6.66], [1.92, 5.79, 6.67], [7.47, 2.1, 6.66], [5.77, 5.55, 6.73], [1.92, 5.56, 9.06], [3.85, 2.22, 9.06], [5.77, 5.55, 9.14], [7.68, 2.22, 9.06], [5.77, 3.32, 9.88], [7.68, 0.01, 9.88], [1.92, 3.33, 9.87], [3.85, 0.01, 9.88], [0.0, 0.0, 12.23], [5.76, 3.33, 12.23], [3.84, 0.0, 12.23], [1.92, 3.33, 12.23], [0.0, 4.44, 13.01], [1.92, 1.11, 13.01], [3.84, 4.44, 13.01], [5.76, 1.11, 13.01], [1.92, 1.11, 15.36], [7.69, 4.44, 15.36], [5.76, 1.11, 15.36], [3.84, 4.44, 15.36], [1.92, 5.55, 16.15], [3.84, 2.22, 16.15], [5.76, 5.55, 16.15], [0.0, 2.22, 16.15], [3.84, 2.22, 18.5], [1.92, 5.55, 18.5], [7.69, 2.22, 18.5], [5.76, 5.55, 18.5], [0.0, 0.0, 19.29], [5.76, 3.33, 19.29], [3.84, 0.0, 19.29], [1.92, 3.33, 19.29], [5.76, 3.33, 21.64], [0.0, 0.0, 21.64], [1.92, 3.33, 21.64], [3.84, 0.0, 21.64], [1.92, 1.11, 22.42], [7.69, 4.44, 22.42], [5.76, 1.11, 22.42], [3.84, 4.44, 22.42], [7.67, 4.43, 24.76], [1.92, 1.08, 24.8], [3.85, 4.43, 24.76], [5.76, 1.13, 24.76], [3.85, 2.22, 25.56], [1.92, 5.56, 25.43], [7.68, 2.22, 25.56], [5.76, 5.51, 25.6], [1.92, 5.54, 27.73], [3.84, 2.19, 27.91], [5.76, 5.48, 27.97], [-0.0, 2.19, 27.91], [5.76, 3.23, 28.85], [7.68, 13.32, 28.68], [1.92, 3.36, 28.59], [3.84, 13.32, 28.68], [1.91, 4.11, 30.79], [3.98, 11.01, 6.56], [5.76, 7.93, 6.56], [7.55, 11.02, 6.56], [0.21, 8.75, 6.66], [5.76, 12.45, 6.67], [3.63, 8.75, 6.66], [1.92, 12.2, 6.73], [5.77, 12.21, 9.06], [0.01, 8.87, 9.06], [1.92, 12.2, 9.14], [3.84, 8.87, 9.06], [1.92, 9.98, 9.88], [3.84, 6.66, 9.88], [5.77, 9.99, 9.87], [0.01, 6.66, 9.88], [3.84, 6.66, 12.23], [1.92, 9.98, 12.23], [7.69, 6.66, 12.23], [5.76, 9.98, 12.23], [3.84, 11.09, 13.01], [5.76, 7.77, 13.01], [0.0, 11.09, 13.01], [1.92, 7.77, 13.01], [5.76, 7.77, 15.36], [3.84, 11.09, 15.36], [1.92, 7.77, 15.36], [7.69, 11.09, 15.36], [5.76, 12.2, 16.15], [7.69, 8.87, 16.15], [1.92, 12.2, 16.15], [3.84, 8.87, 16.15], [0.0, 8.87, 18.5], [5.76, 12.2, 18.5], [3.84, 8.87, 18.5], [1.92, 12.2, 18.5], [3.84, 6.66, 19.29], [1.92, 9.98, 19.29], [7.69, 6.66, 19.29], [5.76, 9.98, 19.29], [1.92, 9.98, 21.64], [3.84, 6.66, 21.64], [5.76, 9.98, 21.64], [0.0, 6.66, 21.64], [5.76, 7.77, 22.42], [3.84, 11.09, 22.42], [1.92, 7.77, 22.42], [7.69, 11.09, 22.42], [3.84, 11.08, 24.78], [5.76, 7.76, 24.81], [0.0, 11.08, 24.78], [1.92, 7.81, 24.78], [7.67, 8.88, 25.63], [5.76, 12.22, 25.48], [3.85, 8.88, 25.63], [1.92, 12.16, 25.61], [5.76, 12.28, 27.8], [7.62, 8.94, 28.02], [1.92, 12.23, 28.0], [3.9, 8.94, 28.02], [1.92, 9.95, 28.83], [3.81, 6.63, 28.64], [5.76, 10.16, 28.8], [0.03, 6.63, 28.64], [5.76, 11.26, 31.02], [1.91, 6.76, 53.78], [1.91, 0.83, 53.96], [0.34, 2.86, 53.07], [3.48, 2.85, 53.07], [5.75, 6.77, 53.7], [3.88, 10.16, 53.42], [7.63, 10.16, 53.42], [3.76, 5.54, 52.69], [0.06, 5.54, 52.69], [1.91, 8.95, 52.5], [0.12, 12.77, 52.46], [3.7, 12.77, 52.46], [5.75, 1.56, 52.42], [5.75, 9.01, 52.35], [1.92, 2.26, 50.29], [1.91, 8.31, 50.12], [0.15, 6.13, 50.11], [3.67, 6.13, 50.11], [5.75, 2.21, 50.09], [3.9, 12.21, 49.82], [7.61, 12.21, 49.81], [3.75, 3.49, 49.23], [0.08, 3.48, 49.23], [1.91, 0.13, 48.96], [7.53, 9.57, 48.92], [3.98, 9.57, 48.92], [5.76, 7.4, 48.92], [5.76, 0.13, 48.71], [1.91, 6.79, 46.82], [1.91, 0.74, 46.61], [0.14, 2.92, 46.6], [3.69, 2.92, 46.6], [5.75, 6.78, 46.56], [3.92, 10.14, 46.3], [7.59, 10.14, 46.3], [3.75, 5.54, 45.71], [0.08, 5.54, 45.71], [1.91, 8.9, 45.44], [7.54, 12.77, 45.41], [3.98, 12.76, 45.41], [5.75, 1.62, 45.41], [5.75, 8.89, 45.19], [1.92, 2.24, 43.31], [1.91, 8.28, 43.09], [0.14, 6.1, 43.08], [3.69, 6.11, 43.09], [5.75, 2.24, 43.06], [3.92, 12.2, 42.78], [7.59, 12.19, 42.78], [3.75, 3.49, 42.2], [0.08, 3.48, 42.2], [1.91, 0.13, 41.94], [7.53, 9.57, 41.89], [3.98, 9.57, 41.9], [5.76, 7.4, 41.9], [5.76, 0.13, 41.68], [1.91, 6.79, 39.79], [1.91, 0.74, 39.58], [0.14, 2.92, 39.58], [3.69, 2.92, 39.58], [5.75, 6.78, 39.54], [3.92, 10.14, 39.28], [7.59, 10.14, 39.27], [3.75, 5.54, 38.69], [0.08, 5.54, 38.68], [1.91, 8.9, 38.42], [7.54, 12.77, 38.38], [3.98, 12.76, 38.38], [5.75, 1.62, 38.38], [5.75, 8.89, 38.16], [1.92, 2.24, 36.28], [1.91, 8.28, 36.06], [0.14, 6.1, 36.06], [3.69, 6.11, 36.06], [5.75, 2.24, 36.03], [3.92, 12.2, 35.76], [7.59, 12.19, 35.76], [3.74, 3.47, 35.14], [0.09, 3.47, 35.15], [1.91, 0.09, 34.92], [7.5, 9.59, 34.96], [4.0, 9.6, 34.96], [5.75, 7.41, 35.03], [5.75, 0.14, 34.64], [1.92, 7.12, 31.97], [1.92, 0.24, 32.52], [0.44, 2.76, 32.61], [3.39, 2.76, 32.61], [5.76, 6.19, 32.9], [4.1, 9.85, 32.27], [7.42, 9.85, 32.27], [3.73, 5.89, 30.86], [0.1, 5.89, 30.86], [1.92, 9.41, 31.14], [7.21, 0.25, 31.17], [4.3, 0.25, 31.17], [5.76, 2.72, 31.17], [5.76, 8.15, 31.39]], "largest_force_eV_per_A": 0.014}, "notes_on_the_results": {"warnings": ["Alone, the slab of GaP has states deep in its gap, as a face that isn't fully reconstructed does. Its bare levels, the dipole and the work may therefore be far from a real surface's, and so may the line-up where the crystals hardly bond.", "Alone, the slab of Cd₂GeAs₄ has states deep in its gap, as a face that isn't fully reconstructed does. Its bare levels, the dipole and the work may therefore be far from a real surface's, and so may the line-up where the crystals hardly bond.", "The joined cell has rearranged, moving an atom of Ga in GaP by 1.3 Å, and another search could end elsewhere.", "Alone, the slab of GaP has rearranged, moving an atom of Ga by 2.5 Å. Its bare levels are that slab's, and the work is measured against it.", "The comparison with measurements had no search of the whole zone, and took every spin–orbit shift from r²SCAN, so it doesn't test how the edges of Cd₂GeAs₄ are found here."]}, "run_times": ["structure search with the learned potential PET-MAD and D3 (226 atoms): 1,289 s on 16 vCPUs (AMD EPYC).", "r²SCAN+rVV10 potentials and edges of a bulk crystal in our DFT code, 2 runs (2 to 28 atoms): 3 to 20 s each on 16 vCPUs (AMD EPYC).", "HSE06 band edges of a bulk crystal in our DFT code (2 atoms): 8 s on 16 vCPUs (Intel Xeon).", "HSE06 band edges of a bulk crystal in our DFT code (28 atoms): 53 s on 60 vCPUs (AMD EPYC).", "r²SCAN+rVV10 relaxation of a slab in our DFT code, 5 runs (98 to 226 atoms): 144 to 2,156 s each on 16 vCPUs (AMD EPYC, Intel Xeon).", "r²SCAN+rVV10 single point of a slab in our DFT code, 2 runs (226 atoms): 232 to 255 s each on 60 vCPUs (Intel Xeon).", "r²SCAN+rVV10 single point of a slab in our DFT code, 3 runs (98 to 128 atoms): 95 to 152 s each on 16 vCPUs (AMD EPYC).", "HSE06 band edges of GaP, at listed points and over the zone, in our DFT code (2 atoms): 10 s on 16 vCPUs (AMD EPYC).", "HSE06 band edges of Cd₂GeAs₄, at listed points and over the zone, in our DFT code (28 atoms): 30 s on 16 vCPUs (AMD EPYC)."]}